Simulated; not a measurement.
{"formula": "Ni6Ga5", "space_group": "C2/m", "property": "orbital make-up of the electronic states", "method": {"name": "r²SCAN, with Löwdin's projections of the states", "program": "our DFT code", "known_error": "In our tests on 61 crystals, our DFT code and VASP agreed within 0.05 eV on a centre and 1 point on a share nine times in ten, but another choice of orbitals often changes a share by 10 to 60% of itself, and typically moves a centre by 0.1 eV, or by 0.3 for an early metal's d and 0.7 for a metal's p."}, "notes": ["Our DFT code projects the states on free atoms' orbitals, made orthogonal by Löwdin's method, and our own script averages over energy, so counts and shares are approximate.", "A shell's centre is the mean energy of the middle 80% of its filled states, over all its element's atoms, and its marks are the means around their 10% and 90% points. Its count includes its share of the bonds, so a formally empty shell has one too.", "Energies are from the Fermi level, and states are counted down to −12 eV, or −17 for Ga 4s and Ga 4p. A shell may have gaps between its marks, so its centre is a mean and needn't be a level. Weight in a distant band can pull a mark far out, and the centre too.", "Densities of states are of both spins, and are converged to about 5%, except beside narrow peaks and in dips. Those at the Fermi level are averaged over about 0.1 eV, so beside a steep edge they take in its tail.", "The rest of the states lies in shells that aren't named, such as most elements' outer s, or in no orbital, as between the atoms. Most metals' empty p shells aren't projected on, so their neighbours' counts and shares take in part of that weight."], "structure": {"cell": {"a": 9.843, "b": 7.764, "c": 7.467, "beta": 109.54}, "sites": [["Ni", "4e", 0.25, 0.25, 0], ["Ni", "4g", 0, 0.2416, 0], ["Ni", "4i", 0.0845, 0, 0.797], ["Ni", "4i", 0.372, 0, 0.491], ["Ni", "8j", 0.2111, 0.2573, 0.3252], ["Ga", "4i", 0.134, 0, 0.4945], ["Ga", "4i", 0.1655, 0, 0.1415], ["Ga", "4i", 0.3549, 0, 0.8868], ["Ga", "8j", 0.046, 0.303, 0.7044]], "relaxed_in": "r²SCAN", "starting_structure": "a guess, made by putting other elements into another crystal's structure, and relaxing or resizing it with learned potentials"}, "values": {"filled_shells": {"Ni 3d": {"electrons_per_atom": 8.9, "centre_eV": -2.01, "lower_mark_eV": -3.7, "upper_mark_eV": -0.8}, "Ga 4s": {"electrons_per_atom": 1.2, "centre_eV": -7.01, "lower_mark_eV": -10.2, "upper_mark_eV": -2.8}, "Ga 4p": {"electrons_per_atom": 2.3, "centre_eV": -4.21, "lower_mark_eV": -8.7, "upper_mark_eV": -1.2}}, "states_at_the_fermi_level_per_eV_per_atom": 0.45, "mean_states_per_eV_per_atom_in_ranges_from_the_fermi_level": {"−1.5 to 0 eV": 1.31, "−0.3 to 0 eV": 0.51, "0 to 0.3 eV": 0.44, "0 to 1.5 eV": 0.31}, "shares_at_the_fermi_level_percent": {"Ni 3d": 66, "Ga 4p": 26, "Ga 4s": 4, "the rest": 4}, "states_at_the_fermi_level_per_eV_per_atom_of_its_element": {"Ni 3d": 0.55, "Ga 4s": 0.037, "Ga 4p": 0.25}}, "ground_state": {"method": "r²SCAN", "program": "our DFT code", "energy_above_hull_meV_per_atom": 6, "magnetic_order": "none"}, "notes_on_the_results": {"notes": ["Within 1.5 eV of the Fermi level the density of states, per eV and atom and averaged over about 0.1 eV, is highest (2.25) at −1.35 eV. Within 1.5 eV of the Fermi level it is lowest (0.22) at the upper end of that range."]}, "run_times": {"this_property": ["Our DFT code, r²SCAN single point with density of states (22 atoms, 180 k-points, 1,210-point k-mesh for the density of states): 3.5 min on 16 vCPUs (Intel Xeon)."]}}